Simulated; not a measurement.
{"property": "local vibrational modes of a defect", "host": "4H-SiC", "formula": "SiC", "defect": "Cl on a site of C paired with an interstitial H", "symbol": "Cl_C–H_i", "charge": "0", "space_group_of_the_host": "P6_3mc", "series": ["Local modes of an interstitial H paired with another defect, in 4H-SiC", "Local modes of Cl_C–H_i in 4H-SiC, by charge", "Local modes of Cl_C–H_i(0) across hosts"], "method": "Every value is calculated by DFT, and not measured, in the plane-wave PAW program VASP 6.6.1, and is in the meta-GGA r²SCAN unless it's under another method's name. The cell has 96 sites, on the lattice of r²SCAN in our DFT code, with one mean-value k-point, a cutoff of 500 eV and the PAW files C_GW_new, Cl_GW, H_GW and Si. Each run began with a rough one in PBEsol. The form and spin that it starts from were the lowest at this charge in HSE06, in a search of many sites, shapes and spins in our DFT code, on an earlier build, in which this charge is stable for some Fermi levels. That leaves out states whose carrier spreads into the host's bands. Such a search misses a lower form in about 4% of cases. r²SCAN relaxed that start, and moved the light atom (H#1) by ±0.02 Å along three axes. The other force constants began as the perfect supercell's in r²SCAN, with guessed springs for new bonds. Those that a local mode needs were then calculated, by further moves along it, until at least 95% of it lay along calculated moves. That analysis is by our own code. To compare methods, the screened hybrid HSE06 and the GGAs PBEsol and RPBE were each set to relax the defect in that cell, and to move it there along the highest of those modes, up to three (only the highest of a degenerate set), allowing for a small change in their shape. All keep that one lattice. Each method's own would change its values. A stretch's anharmonic levels solve Schrödinger's equation on r²SCAN's curve along that mode alone. That leaves out its coupling to bends, rotation and the neighbours' own motion, which matters most for H between two atoms or in a strong hydrogen bond. There is no dispersion term, spin–orbit coupling, temperature or zero-point expansion of the lattice.", "lab_check": "For modes of H, r²SCAN passed a check against 43 measured lines, mostly stretches, in Si, Ge, III–V and II–VI compounds and oxides. Taking the anharmonic fundamental where one is given, it was 3.3% off on average and 12% at worst, and its changes between defects in one host were 15% off, with the right sign in all 61 that were over 3%. Ten of those stretches have only a harmonic value, which was 5% too high on average. With the same anharmonic shifts, HSE06 was about 4% off (mostly too high), PBEsol 6% (mostly too low) and RPBE 3%. Over both H and heavier atoms, 45 isotope shifts were 4.6% off. Most of the measured lines were read in abstracts, reviews and tables, and no mode in a gap of the host's bands was among them.", "known_error": "In 95 defects in oxides, nitrides and other crystals with wide gaps, a cell of about twice this size changed local modes by 0.5% on average and 2.6% at most, but for one that relaxed otherwise. A 2×2×2 k-mesh changed those of about 120 defects by 0.2% on average and 3% at most. Harder PAW files at 950 eV changed 115 defects' modes by 0.5% on average and 7% at most. Moving every atom changed three defects' by at most 0.2%. A mode near a band's edge can count as local in one cell and not in another, and one can be missed if it's weakly localised, above all in a gap, or if it lies mostly on a displaced neighbour. Under 1,000 cm⁻¹ HSE06's values, which come from its forces, are now and then rough. ", "definitions": "A local mode here lies outside the perfect crystal's phonon bands (over 1% above their top, or in a gap and 2.5% clear of them), and has at least 30% of its kinetic energy on the light atoms and their neighbours. The defect's other atoms may have modes of their own, which are given apart, and only where they were calculated and lie over 2% above the bands. The point group is that of the atoms within about 3 Å of the defect, to 0.05 Å. Modes that it makes degenerate are given as one, at their mean, since the cell's shape and its k-points can split them, and can lower the point group too. Wavenumbers are harmonic unless they're called anharmonic, and are for each element's commonest isotope. Whether a mode shows in infrared absorption or Raman scattering isn't calculated. A light atom's force constants and own wavenumbers are with every other atom held, along its three principal axes, and aren't lines of a spectrum. Its quartiles are those of the wavenumbers among which its kinetic energy along that axis is shared once all atoms move. Inside the host's bands these are rough, since they rest mostly on the perfect crystal's force constants, and are no sharp lines. A small v is a vacancy.", "structure_in_r²SCAN": {"shape": "One Cl lies on a 4-fold site of C, with 4 Si at 2.23 to 2.57 Å. One H lies between the sites, with 1 Si at 1.48 Å. Those two atoms are 3.92 Å apart. Of the host's other atoms, these have drawn together: Si–Si from 3.08 to 2.52 Å, Si–Si from 3.08 to 2.50 Å and Si–Si from 3.08 to 2.52 Å.", "point_group": "Cs", "atoms_Å": {"H#1": "0.000 0.000 0.000", "Si#2": "0.002 0.000 1.480", "Si#3": "-0.001 -2.433 4.773", "Cl#4": "0.006 -0.005 3.922"}, "largest_force_left_eV/Å": 0.009}, "electrons_in_r²SCAN": {"net_spin_μB": 0, "least_gap_within_one_spin_at_the_k_point_eV": 1.16, "energies_of_other_net_spins_above_it_unrelaxed_eV": {"2 μB": 0.83}}, "top_of_the_host's_phonon_bands_in_r²SCAN": "956 cm⁻¹, from the force constants of a perfect cell of 160 sites. Those lack the long-range field of the longest longitudinal optical waves, which may lie higher, or in a gap. Without that field a gap among the optical bands can also close, and a mode in it then isn't listed.", "local_modes": [{"r²SCAN_wavenumber_cm⁻¹": 2236, "degeneracy": 1, "lies": "134% above the host's phonon bands", "motion": "It mainly stretches Si#2–H#1.", "shares_of_its_kinetic_energy": {"H#1": 0.98}, "moves_for_a_longest_of_1": {"H#1": "0.00 0.00 -1.00"}, "changes_of_bonds_with_those_moves": {"H#1–Si#2": 1.03}, "direction_of_H#1's_move": "0° from the c axis", "isotopes_in_r²SCAN": [{"change": "D in place of H at H#1", "wavenumber_cm⁻¹": 1601, "shift_cm⁻¹": -635.3, "ratio_of_H's_to_D's": 1.397}], "anharmonic_in_r²SCAN": {"fundamental_cm⁻¹": 2185, "change_from_the_harmonic_%": -2.3, "first_overtone_cm⁻¹": 4321, "fundamental_with_D_cm⁻¹": 1575, "ratio_of_H's_to_D's": 1.388, "change_in_Si#2–H#1_in_Å_and_energy_in_eV": ["-0.316 1.458", "-0.158 0.283", "0.000 0.000", "0.158 0.182", "0.316 0.603", "0.474 1.143"]}, "by_method_cm⁻¹": {"r²SCAN": 2236, "HSE06": 2254, "PBEsol": 2103, "RPBE": 2141}, "methods'_range_as_%_of_their_mean": 6.9}, {"r²SCAN_wavenumber_cm⁻¹": 1415, "degeneracy": 1, "lies": "48% above the host's phonon bands", "motion": "H#1 moves across its bond to Si#2: a bend, or wag.", "shares_of_its_kinetic_energy": {"H#1": 0.94}, "moves_for_a_longest_of_1": {"H#1": "-0.96 0.28 0.00"}, "direction_of_H#1's_move": "90° from the c axis", "isotopes_in_r²SCAN": [{"change": "D in place of H at H#1", "wavenumber_cm⁻¹": 1050, "shift_cm⁻¹": -365.4, "ratio_of_H's_to_D's": 1.348}], "by_method_cm⁻¹": {"r²SCAN": 1415, "HSE06": 1436, "PBEsol": 1386, "RPBE": 1395}, "methods'_range_as_%_of_their_mean": 3.5}, {"r²SCAN_wavenumber_cm⁻¹": 1408, "degeneracy": 1, "lies": "47% above the host's phonon bands", "motion": "H#1 moves across its bond to Si#2: a bend, or wag.", "shares_of_its_kinetic_energy": {"H#1": 0.94}, "moves_for_a_longest_of_1": {"H#1": "0.28 0.96 0.00"}, "direction_of_H#1's_move": "90° from the c axis", "isotopes_in_r²SCAN": [{"change": "D in place of H at H#1", "wavenumber_cm⁻¹": 1045, "shift_cm⁻¹": -363.5, "ratio_of_H's_to_D's": 1.348}], "by_method_cm⁻¹": {"r²SCAN": 1408, "HSE06": 1431, "PBEsol": 1376, "RPBE": 1388}, "methods'_range_as_%_of_their_mean": 3.9}], "light_atoms_in_r²SCAN": [{"atom": "H#1", "neighbours_Å": {"Si#2": 1.48}, "principal_axes": [{"axis": "0.00 0.00 1.00", "force_constant_eV/Å²": 18.1, "own_wavenumber_cm⁻¹": 2212, "quartiles_cm⁻¹": [2240, 2240, 2240]}, {"axis": "0.96 -0.27 0.00", "force_constant_eV/Å²": 7.1, "own_wavenumber_cm⁻¹": 1384, "quartiles_cm⁻¹": [1420, 1420, 1420]}, {"axis": "0.27 0.96 0.00", "force_constant_eV/Å²": 7.03, "own_wavenumber_cm⁻¹": 1378, "quartiles_cm⁻¹": [1410, 1410, 1410]}], "harmonic_zero_point_energy_saved_by_D_meV": 89}], "bonds_by_method_Å": {"H#1–Si#2": {"r²SCAN": 1.48, "HSE06": 1.48, "PBEsol": 1.51, "RPBE": 1.5}}, "host_crystal": {"primitive_cell_Å": ["3.0779 0.0000 0.0000", "-1.5390 2.6655 0.0000", "0.0000 0.0000 10.0772"], "supercell_matrices": {"96 sites": [[4, 2, 0], [-2, 2, 0], [1, 2, 1]]}}, "run_times": ["r²SCAN relaxation, force constants and local modes, in VASP, in the small cell (97 atoms): 1,436 s on 16 vCPUs (AMD EPYC).", "HSE06 relaxation and displacements, in VASP, in the small cell (97 atoms): 1,327 s on 32 vCPUs (AMD EPYC).", "PBEsol relaxation and displacements, in VASP, in the small cell (97 atoms): 349 s on 16 vCPUs (AMD EPYC).", "RPBE relaxation and displacements, in VASP, in the small cell (97 atoms): 403 s on 16 vCPUs (AMD EPYC).", "r²SCAN single point at another spin, in VASP, in the small cell (97 atoms): 103 s on 16 vCPUs (Intel Xeon)."]}